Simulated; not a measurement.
{"property": "segregation of a dopant, solute or vacancy to a planar fault", "host": "InAs", "host_structure": "zinc-blende", "fault": "antiphase boundary on (1 1 0)", "guest": "C on a site of In, at a charge of +1", "series": ["Guests on sites of In at the antiphase boundary on (1 1 0) in zinc-blende InAs"], "definition": "A segregation energy is that of the cell with the guest at a site, less that with it at the reference, 7.5 Å from the fault's middle. A negative one means that the fault binds the guest. The two elements change places across the boundary, so that as built like atoms bond, as many of each. As the clean fault relaxed, its two sides moved 0.6 Å sideways from the ideal structure's. The cell has a uniform background of opposite charge, and no free carriers. The record is for this charge alone, which needn't be the stable one.", "method": "r²SCAN, with plane waves and PAW, in a fixed periodic cell of 128 sites, in which the faults lie 17 Å apart and the guest 10.6 Å from its images. The learned potential PET-MAD, which knows no charge, relaxed 16 starts, with the guest or its neighbours pushed off each site. r²SCAN relaxed every atom, from each ideal site, shaken and without symmetry. The plane waves faded out smoothly about a cutoff of 390 eV, with Gaussian smearing of 0.01 eV, and energies are taken to zero width. The k-mesh was 2×2×1, shifted off Γ. The DFT code's search for lower electronic states ran on each final structure, and included magnetic ones. HSE06 and PBEsol repeated the main sites as single points on r²SCAN's structures, at 390 and 390 eV. The structures were scaled by 0.996 for PBEsol, which brings the pure host to that functional's own volume. There is no spin–orbit coupling, and no vibration or temperature. Neighbours are listed out to 3.23 Å, or to 1.22 times the nearest one's distance if that is more.", "known_errors": "No segregation energy has been checked against a measurement. Wider or longer cells moved ten guests' energies by 0.003 eV (3%) on average, and at most by 0.019. A search with about three times the starts, and harder shakes, changed one of 32 cases drawn at random by over 0.01 eV: an interstitial H, by 0.08. None of those guests had a lone pair.", "doubts": ["Some of these results are doubtful; see the notes after them."], "segregation_energy_on_the_site_nearest_the_fault's_middle_eV": {"r2SCAN": -0.865, "HSE06": -0.852, "PBEsol": -0.675}, "agreement": "The methods agree on the sign. They span 0.19, or 24% of their mean size.", "sites": [{"height_ang": -1.04, "segregation_energy_eV": {"r2SCAN": -0.865, "HSE06": -0.852, "PBEsol": -0.675}, "r2SCAN": {"without_the_guest": {"neighbours_ang": "1 As at 2.645, 2 As at 2.674, 1 In at 2.766", "bader_charge_e": 0.59}, "neighbours_ang": "1 As at 2.089, 2 As at 2.107, 1 In at 2.372", "move_off_the_site_ang": 0.06, "bader_charge_e": -0.93, "gap_on_a_mesh_that_misses_the_band_edges_eV": 0.61}}, {"height_ang": -3.22, "segregation_energy_eV": {"r2SCAN": 0.083, "HSE06": 0.111, "PBEsol": 0.087}, "r2SCAN": {"without_the_guest": {"neighbours_ang": "2 As at 2.641, 1 As at 2.658, 1 As at 2.696", "bader_charge_e": 0.84}, "neighbours_ang": "2 As at 2.104, 1 As at 2.116, 1 As at 2.168", "move_off_the_site_ang": 0.07, "bader_charge_e": -0.8, "gap_on_a_mesh_that_misses_the_band_edges_eV": 0.58}}, {"height_ang": -5.46, "segregation_energy_eV": {"r2SCAN": -0.178}, "r2SCAN": {"without_the_guest": {"neighbours_ang": "2 As at 2.638, 2 As at 2.645", "bader_charge_e": 0.84}, "neighbours_ang": "1 As at 2.093, 1 As at 2.103, 2 As at 2.123", "move_off_the_site_ang": 0.05, "bader_charge_e": -0.81, "gap_on_a_mesh_that_misses_the_band_edges_eV": 0.63}}, {"height_ang": -7.54, "role": "the reference", "stands_at_eV": 0.0, "r2SCAN": {"without_the_guest": {"neighbours_ang": "3 As at 2.647, 1 As at 2.651", "bader_charge_e": 0.84}, "neighbours_ang": "2 As at 2.107, 2 As at 2.121", "move_off_the_site_ang": 0.06, "bader_charge_e": -0.8, "gap_on_a_mesh_that_misses_the_band_edges_eV": 0.63}}], "clean_fault_r2SCAN": {"energy_mJ_per_m2": 436, "expansion_along_the_normal_ang": 0.04, "volume_for_each_site_ang3": 28.57}, "perfect_crystal_r2SCAN": {"space_group": "F-43m (216)", "unstrained_cell_to_which_the_indices_refer": {"a_ang": 6.109, "b_ang": 6.109, "c_ang": 6.109, "alpha": 90.0, "beta": 90.0, "gamma": 90.0}, "bulk_modulus_at_fixed_shape_and_sites_GPa": 57, "unstrained_gap_eV": 0.09}, "structures_r2SCAN": {"about": "The atoms are those nearest the guest, in Å from it, with z along the fault's normal.", "cell_ang": [[8.64, -6.109, 0.0], [8.64, 6.109, 0.0], [0.0, 0.0, 34.639]], "at_a_height_of_-1.04_ang": ["C 0.000 0.000 0.000", "As 0.000 -1.164 -1.734", "As 1.758 1.160 -0.047", "As -1.758 1.160 -0.047", "In -0.001 -1.563 1.785", "As 2.053 2.482 2.050", "As -2.054 2.483 2.050", "In 2.167 -2.863 -2.015", "In -2.168 -2.864 -2.015", "In 0.000 0.096 -4.196", "In 2.038 3.038 -2.124", "In -2.039 3.038 -2.124", "In -4.240 -0.153 0.047", "In 4.241 -0.153 0.047", "As 0.000 -0.508 4.225", "As -2.082 -3.342 2.074", "As 2.081 -3.342 2.074", "In -0.001 4.203 2.107"], "at_the_reference": ["C 0.000 0.000 0.000", "As 0.000 -1.228 -1.711", "As 0.000 -1.215 1.724", "As -1.739 1.214 -0.030", "As 1.739 1.214 -0.030", "In 0.000 0.062 -4.125", "In -2.137 -2.925 1.990", "In 2.137 -2.925 1.990", "In -2.039 2.952 2.072", "In 2.039 2.952 2.072", "In -2.040 2.954 -2.142", "In 2.040 2.954 -2.143", "In -2.142 -2.940 -2.066", "In 2.142 -2.940 -2.065", "In 0.000 0.062 4.197", "In 4.204 -0.066 0.044", "In -4.203 -0.066 0.044"]}, "notes_on_the_results": {"doubts": ["The two farthest sites differ by 0.178 eV, or 21% of the largest energy near the fault, so the reference is that uncertain."]}, "run_times": ["r²SCAN relaxation of the perfect crystal, in the DFT code (2 atoms): 10 s on 8 vCPUs (AMD EPYC).", "a search of a boundary's structures on the learned potential PET-MAD (32 atoms): 30 s on 16 vCPUs (AMD EPYC).", "r²SCAN relaxation of a fault, with single points of it and of the perfect crystal, in the DFT code (32 atoms): 606 s on 16 vCPUs (AMD EPYC 9755).", "a search of a guest's sites and forms on the learned potential PET-MAD (128 atoms): 55 s on 16 vCPUs (Intel Xeon).", "r²SCAN runs of the wide cell without a guest, in the DFT code, 2 runs (128 atoms): 37 to 507 s each on 16 vCPUs (AMD EPYC, Intel Xeon).", "r²SCAN relaxation and single point of a guest at one site, in the DFT code, 4 runs (128 atoms): 351 to 1,239 s each on 16 vCPUs (AMD EPYC, Intel Xeon).", "HSE06 single points on r²SCAN's structures, in the DFT code (128 atoms): 4,334 s on 32 vCPUs (Intel Xeon).", "PBEsol search for the perfect crystal's volume, in the DFT code (2 atoms): 4 s on 8 vCPUs (AMD EPYC).", "PBEsol single points on r²SCAN's structures, in the DFT code, 3 runs (128 atoms): 302 to 358 s each on 16 vCPUs (AMD EPYC, Intel Xeon, Intel Xeon 6975P-C)."]}